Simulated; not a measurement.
{"series": "Mo clusters on α-cristobalite SiO₂(101) with 4.9 Si–CH₃ per nm²", "what_changes": "the number of atoms", "about": "These values are gathered from the members' own records, and the series may have further members that aren't given here. A pair of members is compared in the methods that have both. The methods disagree on it if two put it in opposite orders, each by more than any stated margin, and it's otherwise too close to tell if one is within that margin. Signs are counted likewise. A percentage is null where the mean size is within the margin. Agreement between methods doesn't show that they're right.", "quantities": [{"quantity": "heaped less flat, for the whole cluster (positive if flat is lower), in eV", "methods_and_checks": ["Slab DFT in our DFT code, on the lowest flat and heaped clusters that a search with learned potentials and DFT found. Each semilocal method relaxed those, and any hybrid's or VASP's values are single points. A positive binding is a gain. One that breaks or much stretches a bond of the slab counts as reacted, and is used only where no other was found, or where most clusters react. A cluster is heaped if an atom sits on top of others, or stands over 1.2 Å above one and clearly further from the slab, so an upright one counts. Any other is called flat, and can be tilted, puckered or even three-dimensional. Either may be a saddle. This method missed our own marks against measurements. In r²SCAN+rVV10, dimers' binding on metals had a median error of 47% (0.09 eV; always guessing the measured median gives 34%), too strong in 6 of 14, with the right sign in 10 of 11 changes over 0.1 eV. Lone atoms' binding, nearly all on metals, had a median error of 26% (0.53 eV; always guessing the measured median gives 15%), too strong in 21 of 26, with the right sign in 48 of 62 changes over 0.1 eV. Whether the flat cluster of six is the lower gave the observed wetting in 50 of 59 pairs, and wrongly said 'wets' in 9 and 'does not wet' in 0, while guessing that metals alone are wetted gets 50. No nitride, silica or passivated face was among these. The search can miss a form's lowest cluster, and the slab, its mesh or a sheet's cell can be too small. A search of twice the effort from another seed, on 25 random pairs whose surface mostly stays intact, ended over 0.1 eV lower for 8 of 129 structures and as much higher for 1 (by at most 1.2 eV, or 11% of that one's binding against free atoms). It found 6 forms that the first hadn't, and missed 3. With a denser mesh (and a metal one layer thicker) or a wider sheet, the binding per atom of 12 clusters of four against free atoms moved by at most 0.09 eV (2%). Heaped less flat moved by at most 0.11 eV (10% of its mean size), but for one case whose new search missed the lowest heap, by 2.0 eV."], "members": [{"member": "2 atoms", "note": "Its flat form's atoms differ in height by 0.8 Å, so that form isn't a level layer. Its own record lists doubts.", "r²SCAN+rVV10": -0.17, "PBEsol": -0.16, "rev-vdW-DF2": -0.13, "HSE06+D3(BJ)": -0.16}, {"member": "3 atoms", "note": "A reacted structure lies 1.0 eV lower in r²SCAN+rVV10. Its own record lists doubts.", "r²SCAN+rVV10": -0.28, "PBEsol": -0.16, "rev-vdW-DF2": -0.2}, {"member": "4 atoms", "note": "Its own record lists doubts.", "r²SCAN+rVV10": -0.67, "HSE06+D3(BJ)": -0.39}], "agreement": {"margin": 0.05, "all methods": {"on_each_member's_sign": {"agree": 3, "disagree": 0}, "on_each_pair's_order": {"agree": 1, "disagree": 0, "too_close_to_tell": 1}}, "PBEsol against r²SCAN+rVV10": {"on_each_member's_sign": {"agree": 2, "disagree": 0}, "on_each_pair's_order": {"agree": 0, "disagree": 0, "too_close_to_tell": 1}, "mean_difference": 0.065, "mean_absolute_difference_as_percent_of_the_mean_size": 28.9, "mean_absolute_difference_in_changes_between_members_as_percent_of_their_mean_size": 100.0}, "rev-vdW-DF2 against r²SCAN+rVV10": {"on_each_member's_sign": {"agree": 2, "disagree": 0}, "on_each_pair's_order": {"agree": 1, "disagree": 0}, "mean_difference": 0.06, "mean_absolute_difference_as_percent_of_the_mean_size": 26.7, "mean_absolute_difference_in_changes_between_members_as_percent_of_their_mean_size": 36.4}, "HSE06+D3(BJ) against r²SCAN+rVV10": {"on_each_member's_sign": {"agree": 2, "disagree": 0}, "on_each_pair's_order": {"agree": 1, "disagree": 0}, "mean_difference": 0.145, "mean_absolute_difference_as_percent_of_the_mean_size": 34.5, "mean_absolute_difference_in_changes_between_members_as_percent_of_their_mean_size": 54.0}}}, {"quantity": "binding of the last atom, against a lone adatom, in eV", "methods_and_checks": ["Slab DFT in our DFT code, on the lowest flat and heaped clusters that a search with learned potentials and DFT found. Each semilocal method relaxed those, and any hybrid's or VASP's values are single points. A positive binding is a gain. One that breaks or much stretches a bond of the slab counts as reacted, and is used only where no other was found, or where most clusters react. A cluster is heaped if an atom sits on top of others, or stands over 1.2 Å above one and clearly further from the slab, so an upright one counts. Any other is called flat, and can be tilted, puckered or even three-dimensional. Either may be a saddle. This method missed our own marks against measurements. In r²SCAN+rVV10, dimers' binding on metals had a median error of 47% (0.09 eV; always guessing the measured median gives 34%), too strong in 6 of 14, with the right sign in 10 of 11 changes over 0.1 eV. Lone atoms' binding, nearly all on metals, had a median error of 26% (0.53 eV; always guessing the measured median gives 15%), too strong in 21 of 26, with the right sign in 48 of 62 changes over 0.1 eV. Whether the flat cluster of six is the lower gave the observed wetting in 50 of 59 pairs, and wrongly said 'wets' in 9 and 'does not wet' in 0, while guessing that metals alone are wetted gets 50. No nitride, silica or passivated face was among these. The search can miss a form's lowest cluster, and the slab, its mesh or a sheet's cell can be too small. A search of twice the effort from another seed, on 25 random pairs whose surface mostly stays intact, ended over 0.1 eV lower for 8 of 129 structures and as much higher for 1 (by at most 1.2 eV, or 11% of that one's binding against free atoms). It found 6 forms that the first hadn't, and missed 3. With a denser mesh (and a metal one layer thicker) or a wider sheet, the binding per atom of 12 clusters of four against free atoms moved by at most 0.09 eV (2%). Heaped less flat moved by at most 0.11 eV (10% of its mean size), but for one case whose new search missed the lowest heap, by 2.0 eV."], "members": [{"member": "2 atoms", "note": "Its flat form's atoms differ in height by 0.8 Å, so that form isn't a level layer. Its own record lists doubts.", "r²SCAN+rVV10": 2.59, "PBEsol": 4.69, "rev-vdW-DF2": 4.37, "HSE06+D3(BJ)": 2.31}, {"member": "3 atoms", "note": "A reacted structure lies 1.0 eV lower in r²SCAN+rVV10. Its own record lists doubts.", "r²SCAN+rVV10": 1.81, "PBEsol": 3.17, "rev-vdW-DF2": 2.68}, {"member": "4 atoms", "note": "Its own record lists doubts.", "r²SCAN+rVV10": 3.5, "PBEsol": 5.19, "rev-vdW-DF2": 4.73}, {"member": "5 atoms", "note": "Its own record lists doubts.", "r²SCAN+rVV10": 3.56, "PBEsol": 5.02, "rev-vdW-DF2": 4.45}, {"member": "6 atoms", "note": "A reacted structure lies 0.8 eV lower in r²SCAN+rVV10. Its own record lists doubts.", "r²SCAN+rVV10": 3.87, "PBEsol": 5.27, "rev-vdW-DF2": 4.8}], "agreement": {"margin": 0.05, "all methods": {"on_each_member's_sign": {"agree": 5, "disagree": 0}, "on_each_pair's_order": {"agree": 9, "disagree": 1}}, "PBEsol against r²SCAN+rVV10": {"on_each_member's_sign": {"agree": 5, "disagree": 0}, "on_each_pair's_order": {"agree": 9, "disagree": 1}, "mean_difference": 1.6, "mean_absolute_difference_as_percent_of_the_mean_size": 52.3, "mean_absolute_difference_in_changes_between_members_as_percent_of_their_mean_size": 34.8}, "rev-vdW-DF2 against r²SCAN+rVV10": {"on_each_member's_sign": {"agree": 5, "disagree": 0}, "on_each_pair's_order": {"agree": 9, "disagree": 1}, "mean_difference": 1.14, "mean_absolute_difference_as_percent_of_the_mean_size": 37.2, "mean_absolute_difference_in_changes_between_members_as_percent_of_their_mean_size": 42.4}}}, {"quantity": "energy per atom over the bulk metal, in eV", "methods_and_checks": ["Slab DFT in our DFT code, on the lowest flat and heaped clusters that a search with learned potentials and DFT found. Each semilocal method relaxed those, and any hybrid's or VASP's values are single points. A positive binding is a gain. One that breaks or much stretches a bond of the slab counts as reacted, and is used only where no other was found, or where most clusters react. A cluster is heaped if an atom sits on top of others, or stands over 1.2 Å above one and clearly further from the slab, so an upright one counts. Any other is called flat, and can be tilted, puckered or even three-dimensional. Either may be a saddle. This method missed our own marks against measurements. In r²SCAN+rVV10, dimers' binding on metals had a median error of 47% (0.09 eV; always guessing the measured median gives 34%), too strong in 6 of 14, with the right sign in 10 of 11 changes over 0.1 eV. Lone atoms' binding, nearly all on metals, had a median error of 26% (0.53 eV; always guessing the measured median gives 15%), too strong in 21 of 26, with the right sign in 48 of 62 changes over 0.1 eV. Whether the flat cluster of six is the lower gave the observed wetting in 50 of 59 pairs, and wrongly said 'wets' in 9 and 'does not wet' in 0, while guessing that metals alone are wetted gets 50. No nitride, silica or passivated face was among these. The search can miss a form's lowest cluster, and the slab, its mesh or a sheet's cell can be too small. A search of twice the effort from another seed, on 25 random pairs whose surface mostly stays intact, ended over 0.1 eV lower for 8 of 129 structures and as much higher for 1 (by at most 1.2 eV, or 11% of that one's binding against free atoms). It found 6 forms that the first hadn't, and missed 3. With a denser mesh (and a metal one layer thicker) or a wider sheet, the binding per atom of 12 clusters of four against free atoms moved by at most 0.09 eV (2%). Heaped less flat moved by at most 0.11 eV (10% of its mean size), but for one case whose new search missed the lowest heap, by 2.0 eV."], "members": [{"member": "2 atoms", "note": "Its flat form's atoms differ in height by 0.8 Å, so that form isn't a level layer. Its own record lists doubts.", "r²SCAN+rVV10": 4.45, "PBEsol": 4.65, "rev-vdW-DF2": 4.35}, {"member": "3 atoms", "note": "A reacted structure lies 1.0 eV lower in r²SCAN+rVV10. Its own record lists doubts.", "r²SCAN+rVV10": 4.28, "PBEsol": 4.38, "rev-vdW-DF2": 4.18}, {"member": "4 atoms", "note": "Its own record lists doubts.", "r²SCAN+rVV10": 3.77, "PBEsol": 3.73, "rev-vdW-DF2": 3.59}, {"member": "5 atoms", "note": "Its own record lists doubts.", "r²SCAN+rVV10": 3.45, "PBEsol": 3.38, "rev-vdW-DF2": 3.29}, {"member": "6 atoms", "note": "A reacted structure lies 0.8 eV lower in r²SCAN+rVV10. Its own record lists doubts.", "r²SCAN+rVV10": 3.19, "PBEsol": 3.11, "rev-vdW-DF2": 3.03}], "agreement": {"margin": 0.04, "all methods": {"on_each_member's_sign": {"agree": 5, "disagree": 0}, "on_each_pair's_order": {"agree": 10, "disagree": 0}}, "PBEsol against r²SCAN+rVV10": {"on_each_member's_sign": {"agree": 5, "disagree": 0}, "on_each_pair's_order": {"agree": 10, "disagree": 0}, "mean_difference": 0.022, "mean_absolute_difference_as_percent_of_the_mean_size": 2.6, "mean_absolute_difference_in_changes_between_members_as_percent_of_their_mean_size": 21.8}, "rev-vdW-DF2 against r²SCAN+rVV10": {"on_each_member's_sign": {"agree": 5, "disagree": 0}, "on_each_pair's_order": {"agree": 10, "disagree": 0}, "mean_difference": -0.14, "mean_absolute_difference_as_percent_of_the_mean_size": 3.7, "mean_absolute_difference_in_changes_between_members_as_percent_of_their_mean_size": 6.6}}}]}